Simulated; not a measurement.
{"formula": "Ti5GaAs2", "space_group": "I4/mcm", "property": "plasma frequency and Fermi velocity", "method": {"name": "r²SCAN", "program": "The DFT code and BoltzTraP2 26.3.1", "known_error": "In our tests on 28 metals, its plasma frequencies missed the measured ones by 13% in the median and were mostly too high, most of all in the magnets Fe and FeSn, at 1.7 and 2.6 times the measured."}, "notes": ["BoltzTraP2 interpolated the bands from 4305 irreducible k-points. The sums over the Fermi surface are at 300 K, without spin–orbit coupling. The plasma frequency is Drude's, unscreened. All electrons are taken to have one mean free path λ, which isn't calculated. Correlations that make electrons heavier are left out."], "values": {"plasma_frequency_eV": 2.45, "rms_fermi_velocity_1e5_m_per_s": 2.71, "resistivity_times_mean_free_path_1e-16_ohm_m2": 23.8, "lowest_plasma_frequency_eV": 1.46, "highest_plasma_frequency_eV": 3.71, "resistivity_times_mean_free_path_along_best_axis_1e-16_ohm_m2": 11.1, "resistivity_times_mean_free_path_along_worst_axis_1e-16_ohm_m2": 56.3}, "structure": {"cell": {"a": 9.945, "c": 5.077}, "sites": [["Ti", "4b", 0, 0.5, 0.25], ["Ti", "16k", 0.0792, 0.2217, 0], ["Ga", "4a", 0, 0, 0.25], ["As", "8h", 0.1609, 0.6609, 0]], "relaxed_in": "r²SCAN", "starting_structure": "a guess, made by putting other elements into another crystal's structure, and relaxing or resizing it with learned potentials"}, "ground_state": {"method": "r²SCAN", "program": "dft", "energy_above_hull_meV_per_atom": 0, "magnetic_order": "none"}, "notes_on_the_results": {"notes": ["The plasma frequency is 1.46 eV in the ab plane and 3.71 along c, with a root mean square of 2.45. On their own k-mesh, these sums have 0.49 states per eV and atom at the Fermi level.", "The resistivity times λ is 56.3 × 10⁻¹⁶ Ω m² in the ab plane and 11.1 along c, with a harmonic mean of 23.8."]}, "run_times": {"this_property": ["r²SCAN single point with band energies, 15 runs (16 atoms, 180 k-points): from 11 s (bands at 110 k-points) to 56 s (bands at 1,076 k-points) on 16 vCPUs, summing to 9.3 min.", "BoltzTraP2, band interpolation and Boltzmann transport, 5 runs (16 atoms, 10 bands): from 3 s (236 irreducible k-points) to 20 s (1,595 irreducible k-points) on 4 vCPUs, summing to 36 s.", "BoltzTraP2, band interpolation and Boltzmann transport (16 atoms, 10 bands, 4,305 irreducible k-points): 1.7 min on 32 vCPUs (AMD EPYC).", "Together these used 3.4 vCPU-hours."]}}